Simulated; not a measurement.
{"reaction": "Ru(acac)3 + OH → Ru(CH3C(O)CHC(CH2)O)(acac)2 + H2O", "what": "Abstraction in the gas: OH takes H from C.", "abbreviations": {"acac": "acetylacetonate, C5H7O2"}, "about": "One reaction of two uncharged molecules in the gas. The first is a precursor for atomic layer or chemical vapour deposition, a fragment of one or the product of its earlier exchanges, and the other a co-reactant, etchant, by-product or radical that it may meet. Such reactions run where doses overlap, and are only analogues of those on a surface. The reaction was listed by rule, so the same pair may react faster in another way, and its molecules may never have been made. Each is taken as a monomer, though some, such as BH3 and many of Al's, dimerise. Formulas show which atoms are joined, and no multiple bonds.", "method": {"program": "PySCF 2.15.1, in Gaussian basis sets with density fitting. Elements beyond Kr have scalar-relativistic core potentials, and lighter ones no relativity.", "search": "The learned potential OrbMol-v2 searched each molecule's shapes, conformers and spins. It sought the path from random guesses with the bonds half made, and by drawing the free molecules together, and followed each saddle down on both sides. Isomers of one complex are taken to interconvert freely.", "structures": "The lowest few forms of each molecule and the lowest path's saddles were relaxed in ωB97X-D3(BJ), in def2-TZVP with def2-SVP on C and H. So were that path's intermediates, and the reactants' complex and the deepest one where the potential binds them by over 34 kJ/mol, in one whole spin. That functional also gave the harmonic vibrations (by finite differences), the dipoles, the Mayer bond orders and the Hirshfeld charges, whose free atoms are spherical, spin-restricted Hartree–Fock ones.", "energies": "Single points on those structures in def2-TZVPD, with no counterpoise correction. ωB97M-V is the main method, and each molecule has the spin that is lowest in it. Open shells are unrestricted, and so is a singlet saddle, pair's complex or molecule with a partly filled d shell, where ωB97X-D3(BJ) finds that lower. Those states were tested for stability only in that functional, from which the others start. The d⁰ molecules of Cr, Ru and Os were tested too, unless a doubt says otherwise, but are taken as open shells only where all four functionals prefer that by 8 kJ/mol or more, since exact exchange favours it. Other singlet molecules are restricted and untested. r²SCAN has no exact exchange, and usually puts barriers too low. Spin–orbit coupling is left out, but for the levels of free O, OH and halogen atoms, which are from separate first-order PBE0 runs in our DFT code.", "thermal_terms": "Ideal gases at 1 bar, of rigid rotors with unscaled harmonic vibrations, each in one conformer. The entropy of modes under about 100 cm⁻¹ is damped by Grimme's formula. All the methods share these terms.", "rates": "Transition-state theory from the free reactants over each saddle, with Eckart's tunnelling. That is in series with their meeting, as hard spheres 5 Å across, and with the products' parting, by detailed balance with such a meeting (or for a single product, with its falling apart at kT/h). They're forward rates, in the limit of high pressure, with any complex in a steady state. An error of 10 kJ/mol changes one eightfold at 300 °C. The shared entropies' error can be tenfold too, and isn't in the spread."}, "known_errors": ["Against measurements on small molecules, ωB97M-V missed three of our five marks. Its reaction enthalpies are off by 7 kJ/mol on average (8%) in 27 cases with no transition metal, which passed, and by 20 (24%) in 14 with one, which missed. Its 16 rates of abstraction are off threefold on average, which passed. Its 12 other rates are off twentyfold, and their changes between like cases by 106%, which missed. The worst are its only two of transition metals: Ti(NMe2)4 with NH3 is ten million times too slow, for no known reason, and Fe(CO)4 with H2, which changes spin, 20,000 times too fast. Its 20 activation energies are off by 7 kJ/mol (42%), which missed. In that order CCSD(T), which lacks that Ti case, is off by 6%, 16%, elevenfold, eightfold and 21%. Four more cases have no calculated rate. Nearly all the rates are of silanes and germanes, and none is of Mo, W, Ru, Rh or Ir, nor of an exchange between centres, a silylation, an addition to an oxo or a transfer of O.", "In 47 random cases with a rate, most of them small, a separate search from other random starts gave one over ten times higher in 1 (2%), by 300,000 times, and over ten times lower in 2.", "DFT refines only the potential's lowest saddle for a stage, unless that fails. "], "molecules": {"Ru(acac)3": {"spin": "doublet", "reacting_bonds": ["C–H 1.10 Å, order 0.96"], "charges_e": ["Ru +0.57", "C -0.11"], "dipole_D": 0.9, "symmetry_number": 2}, "OH": {"spin": "doublet", "dipole_D": 1.75, "symmetry_number": 1}, "Ru(CH3C(O)CHC(CH2)O)(acac)2": {"spin": "triplet", "other_spins_over_it_kJ_mol": {"singlet, as one determinant that mixes spins (⟨S²⟩ is 1.01 in ωB97M-V), so the pure spin's gap can be twice this": {"ωB97M-V": 2.7, "PW6B95-D3(BJ)": 4.7, "PBE0-D3(BJ)": 4.4, "r²SCAN-D4": 8.4}}, "charges_e": ["Ru +0.57"], "dipole_D": 1.13, "symmetry_number": 1}, "H2O": {"spin": "singlet", "reacting_bonds": ["O–H 0.96 Å, order 1.00"], "dipole_D": 2.05, "symmetry_number": 2}}, "reaction_enthalpy_at_298_K_kJ_mol": {"ωB97M-V": -99.0, "PW6B95-D3(BJ)": -107.3, "PBE0-D3(BJ)": -106.4, "r²SCAN-D4": -121.3, "range": "22.3 kJ/mol, 21% of their mean size", "signs": "agree"}, "of_which_zero_point_kJ_mol": -1.5, "reaction_entropy_at_298_K_J_mol_K": 4.1, "ωB97M-V_reaction_free_energy_at_1_bar_kJ_mol": {"100 °C": -100.7, "200 °C": -101.4, "300 °C": -102.1, "400 °C": -102.9}, "paths": [{"whole_spin": "triplet", "tries": 224, "path": "The lowest found. A lower one may exist.", "stages": [{"saddle_between": "the reactants' complex and the products' complex, by descents on the potential, whose saddle is like this one", "imaginary_mode_cm-1": "1274i", "enthalpy_over_the_free_reactants_at_298_K_kJ_mol": {"ωB97M-V": -12.2, "PW6B95-D3(BJ)": -21.3, "PBE0-D3(BJ)": -27.7, "r²SCAN-D4": -49.4, "range": "37.2 kJ/mol, 135% of their mean size", "signs": "agree"}, "of_which_zero_point_kJ_mol": -3.7, "entropy_at_298_K_J_mol_K": -153.5, "parting": ["C–H 1.22 Å, order 0.67"], "forming": ["O–H 1.32 Å, order 0.36"], "charge_on_the_first_reactants_atoms_e": 0.12, "spin_on_them": 1.37, "structure_Å": "Ru 0.00 0.00 0.00; C 1.90 -2.71 2.69; H 2.79 -3.34 2.60; H 2.06 -1.95 3.47; H 1.04 -3.32 3.00; C 1.56 -2.01 1.39; O 0.55 -1.24 1.46; C 2.33 -2.27 0.25; H 3.16 -2.97 0.35; C 2.05 -1.79 -1.05; C 2.89 -2.27 -2.21; H 3.66 -2.99 -1.91; H 3.37 -1.40 -2.69; H 2.23 -2.73 -2.97; O 1.12 -0.98 -1.36; C -1.82 2.52 2.95; H -1.49 3.45 3.42; H -2.03 1.77 3.74; H -2.76 2.68 2.41; C -0.78 1.96 2.01; O -1.18 0.95 1.34; C 0.49 2.55 1.94; H 0.65 3.42 2.58; C 1.59 2.12 1.17; C 2.89 2.87 1.26; H 2.85 3.71 1.97; H 3.69 2.18 1.56; H 3.15 3.26 0.26; O 1.62 1.12 0.38; C -3.95 -1.31 -0.35; H -3.81 -2.39 -0.24; H -4.87 -1.03 -0.89; H -4.10 -0.90 0.79; C -2.71 -0.59 -0.76; O -1.63 -1.13 -0.36; C -2.82 0.62 -1.47; H -3.81 0.91 -1.82; C -1.75 1.46 -1.80; C -1.97 2.65 -2.70; H -1.61 3.56 -2.20; H -1.36 2.52 -3.61; H -3.02 2.77 -2.99; O -0.54 1.32 -1.40; O -3.91 -0.27 1.93; H -2.98 0.02 1.78"}], "lowest_complexes_found": [{"what": "the products' complex", "enthalpy_over_the_free_reactants_at_298_K_kJ_mol": {"ωB97M-V": -131.5, "PW6B95-D3(BJ)": -137.6, "PBE0-D3(BJ)": -137.5, "r²SCAN-D4": -152.6, "range": "21.1 kJ/mol, 15% of their mean size", "signs": "agree"}, "entropy_at_298_K_J_mol_K": -130.9, "parting": ["C–H 5.52 Å, order 0.00"], "forming": ["O–H 0.97 Å, order 0.98"], "charge_on_the_first_reactants_atoms_e": 0.2, "spin_on_them": 2.0}, {"what": "the reactants' complex", "enthalpy_over_the_free_reactants_at_298_K_kJ_mol": {"ωB97M-V": -40.4, "PW6B95-D3(BJ)": -44.8, "PBE0-D3(BJ)": -46.0, "r²SCAN-D4": -58.6, "range": "18.2 kJ/mol, 38% of their mean size", "signs": "agree"}, "entropy_at_298_K_J_mol_K": -131.5, "parting": ["C–H 1.10 Å, order 0.95"], "forming": ["O–H 3.04 Å, order 0.00"], "other_bonds_between_the_two": ["C–O 2.34 Å, order 0.21"], "charge_on_the_first_reactants_atoms_e": 0.17, "spin_on_them": 1.21}]}], "rates": {"°C": [100, 200, 300, 400], "log10_rate_constant_cm3_per_molecule_and_s": {"ωB97M-V": [-12.7, -12.9, -13.0, -13.0], "PW6B95-D3(BJ)": [-11.5, -11.9, -12.1, -12.3], "PBE0-D3(BJ)": [-10.6, -11.2, -11.6, -11.8], "r²SCAN-D4": [-9.3, -9.3, -9.7, -10.1], "range": [3.4, 3.6, 3.3, 2.9]}, "ωB97M-V_log10_chance_per_collision": [-3.5, -3.7, -3.8, -3.9], "ωB97M-V_limited_at_300_°C_by": "a saddle", "ωB97M-V_tunnelling_factor_at_the_highest_saddle": [1.0, 1.0, 1.0, 1.0]}, "doubts": ["Some of these results are doubtful; see the notes after them."], "notes_on_the_results": {"doubts": ["Its highest saddle lies below the free reactants in electronic energy, where transition-state theory overstates the rate. No barrier was sought on the way into the complex before it."]}, "run_times": ["search over shapes, conformers and spins, with the learned potential OrbMol-v2, 2 runs (42 to 43 atoms): 239 to 491 s each on 16 vCPUs (AMD EPYC).", "ωB97X-D3(BJ) relaxations and vibrations, and single points in four functionals, in PySCF, 2 runs (42 to 43 atoms): 23,946 to 43,466 s each on 32 vCPUs (AMD EPYC, Intel Xeon).", "search over shapes, conformers and spins, with the learned potential OrbMol-v2, 2 runs (2 to 3 atoms): 9 to 13 s each on 4 vCPUs (Intel Xeon).", "ωB97X-D3(BJ) relaxations and vibrations, and single points in four functionals, in PySCF, 2 runs (2 to 3 atoms): 7 to 18 s each on 4 vCPUs (AMD EPYC).", "search for a reaction's path, with the learned potential OrbMol-v2 (45 atoms): 2,645 s on 16 vCPUs (AMD EPYC).", "ωB97X-D3(BJ) saddle search and vibrations, and single points in four functionals, in PySCF (45 atoms): 55,097 s on 32 vCPUs (Intel Xeon).", "ωB97X-D3(BJ) relaxation of a complex, its vibrations, and single points in four functionals, in PySCF, 2 runs (45 atoms): 36,798 to 59,147 s each on 32 vCPUs (AMD EPYC).", "search for a reaction's path, with the learned potential OrbMol-v2 (45 atoms): 1,045 s on 32 vCPUs (Intel Xeon)."]}